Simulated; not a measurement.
{"formula": "Ba3Ag4", "space_group": "C2/m", "property": "Bader charges", "method": {"name": "r²SCAN, with Bader's analysis of the density", "program": "our DFT code", "known_error": "In our tests on over 100 crystals, our DFT code's and VASP's mean charges of an element differed by 0.01 e in the median, and by about 0.3 e at most, in perchlorates, where our DFT code's match a calculation with all the electrons."}, "notes": ["Sites are numbered by element in the order of the structure's list, and are given only where an element's atoms differ by 0.05 e or more.", "A Bader charge is not an oxidation state: in a salt it's usually smaller, and in an alloy it also counts how the atoms share the space.", "Our own script averages the atoms' charges, and gives any maximum of the density on a bond between two like atoms of a non-metal or metalloid to those atoms.", "Electrons between the atoms, as in an electride, count as an atom's unless the density has a maximum there."], "structure": {"cell": {"a": 12.234, "b": 4.773, "c": 17.186, "beta": 110.07}, "sites": [["Ba", "4i", 0.0293, 0, 0.2693], ["Ba", "4i", 0.1756, 0, 0.5781], ["Ba", "4i", 0.3274, 0, 0.9021], ["Ag", "4i", 0.0605, 0, 0.9442], ["Ag", "4i", 0.3241, 0, 0.2679], ["Ag", "4i", 0.3908, 0, 0.1232], ["Ag", "4i", 0.4713, 0, 0.5771]], "relaxed_in": "r²SCAN", "starting_structure": "a guess, made by putting other elements into another crystal's structure, and relaxing or resizing it with learned potentials"}, "values": {"mean_charges_e": {"Ba": 1.17, "Ag": -0.88}, "charges_of_unlike_sites_e": {"Ba1": 1.15, "Ba2": 1.11, "Ba3": 1.25, "Ag1": -0.67, "Ag2": -1.04, "Ag3": -0.7, "Ag4": -1.1}, "mean_basin_volumes_Å3": {"Ba": 32.4, "Ag": 34.6}}, "ground_state": {"method": "r²SCAN", "program": "our DFT code", "energy_above_hull_meV_per_atom": 8, "magnetic_order": "none"}, "run_times": {"this_property": ["Our DFT code, r²SCAN single point with Bader charges (14 atoms, 225 k-points): 32 s on 16 vCPUs (AMD EPYC)."]}}